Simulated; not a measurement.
{"formula": "MgNb3S6", "space_group": "P6_322", "property": "Bader charges", "method": {"name": "r²SCAN, with Bader's analysis of the density", "program": "our DFT code", "known_error": "In our tests on over 100 crystals, our DFT code's and VASP's mean charges of an element differed by 0.01 e in the median, and by about 0.3 e at most, in perchlorates, where our DFT code's match a calculation with all the electrons."}, "notes": ["A Bader charge is not an oxidation state: in a salt it's usually smaller, and in an alloy it also counts how the atoms share the space.", "Our own script averages the atoms' charges, and gives any maximum of the density on a bond between two like atoms of a non-metal or metalloid to those atoms.", "Electrons between the atoms, as in an electride, count as an atom's unless the density has a maximum there."], "structure": {"cell": {"a": 5.822, "c": 12.894}, "sites": [["Mg", "2c", "1/3", "2/3", 0.25], ["Nb", "2a", 0, 0, 0], ["Nb", "4f", "1/3", "2/3", 0.502], ["S", "12i", -0.0001, 0.3322, 0.3793]], "relaxed_in": "r²SCAN", "starting_structure": "a guess, made by putting other elements into another crystal's structure, and relaxing or resizing it with learned potentials"}, "values": {"mean_charges_e": {"Mg": 1.71, "Nb": 1.6, "S": -1.09}, "mean_basin_volumes_Å3": {"Mg": 5.6, "Nb": 13.1, "S": 24.0}}, "ground_state": {"method": "r²SCAN", "program": "our DFT code", "energy_above_hull_meV_per_atom": 0, "magnetic_order": "none"}, "run_times": {"this_property": ["Our DFT code, r²SCAN single point with Bader charges (20 atoms, 324 k-points): 20 s on 16 vCPUs (AMD EPYC)."]}}